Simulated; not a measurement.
{"property": "how strain changes a point defect's energies", "host": "bixbyite In2O3", "formula": "In2O3", "defect": "N on a site of O paired with W on a site of In", "symbol": "N_O–W_In", "method": "Plane-wave PAW DFT, in a supercell of 160 sites with one k-point away from Γ, Gaussian smearing of 0.01 eV and no symmetry, at 0 K and without vibrations, dispersion or spin–orbit coupling. Each charge starts from its own lowest site, structure and spin, which a search of many sites, rebonded shapes and random moves had found in r²SCAN and HSE06, without strain and with an older build. HSE06 relaxed the atoms to 0.005 eV/Å without strain, and to 0.01 at each strain of the series. DD-r²SCAN and r²SCAN each moved the atoms again, without strain. Each method has its own lattice and elastic constants, and its cutoff's middle is 510 eV in HSE06, 570 eV in DD-r²SCAN and 570 eV in r²SCAN. DD-r²SCAN is a dielectric-dependent global hybrid on r²SCAN, whose 23.2% of exact exchange is the inverse of r²SCAN's optical permittivity. Each relaxed cell was searched for lower electronic states. A strained one starts from the unstrained structure and magnetic order, so another form may come lower under strain. Dipoles come from the stress less the perfect supercell's, averaged over the defect's own symmetry. Charged formation energies have Kumagai and Oba's correction, with r²SCAN's static permittivity and its slope in the strain. Their dipoles take the band edge's own slope, in place of the program's estimated offset.", "known_error": "Against measurements, and as a share of their mean size, HSE06 missed the volumes of 12 dopants in Si, Ge, GaAs and diamond by 20% on average, the pressure shifts of 16 levels in Si, Ge, GaAs and InP by 19%, and the traceless dipoles of 6 defects in Si and diamond by 26%, with every clear sign right. Most of those levels' shifts are largely the band's own. No other host was checked, and so no oxide or nitride.", "definitions": "Strain and stress are positive in tension. The conventional cell's a lies along x and its b in the plane of x and y, and tensors are listed as xx, yy, zz, yz, xz and xy. The elastic dipole is minus the formation energy's slope in the strain, with the atoms' chemical potentials fixed. The relaxation volume is that energy's slope in the pressure, where 1 Å³ is 6.24 meV/GPa. It's the crystal's change of volume at a fixed number of sites. An atom's listed neighbours are only its nearest, and may leave out bonds that are over about a tenth longer. A charged defect's values depend on where its electrons go, and have the Fermi level tied to the valence band's top unless they name the conduction band. Where a strain splits either edge, dipoles and slopes take its mean, while the series takes the highest valence state and the lowest conduction one. Under biaxial strain the crystal is a film on the named plane with a free face, and under uniaxial stress a bar along the named direction with free sides, both by linear elasticity. Slopes are for the printed orientation under each equivalent plane or direction. The series takes at each sign the one that lowers the energy most, as if the defect could turn. Each charge is oriented and turned by itself, so the difference of two charges' printed slopes needn't be a level's. The values hold only for the printed form and its copies under the host's symmetry. Any form on an unlike site or along an unlike bond wasn't strained, though it can lie close in energy and have slopes of the other sign.", "notes": ["At the charge +4: In the search this pair lay above its separated parts at every Fermi level, so it isn't bound, and would last only while they can't move.", "By the search it can also take the charge +5, at which it wasn't strained.", "In HSE06 the correction for the charge's images gives +6 Å³ of the relaxation volume of the charge +4, which is less sure for that."], "host_crystal": {"space_group": "Ia-3", "a_b_c_Å": {"HSE06": [10.139, 10.139, 10.139], "DD-r²SCAN": [10.079, 10.079, 10.079], "r²SCAN": [10.157, 10.157, 10.157]}, "volume_per_atom_Å3": {"HSE06": 13.03, "DD-r²SCAN": 12.8, "r²SCAN": 13.1}, "bulk_modulus_GPa": {"HSE06": 171, "DD-r²SCAN": 186, "r²SCAN": 169}, "elastic_constants_in_HSE06_GPa": {"C11": 260, "C12": 127, "C44": 67}, "band_gap_eV": {"HSE06": 2.64, "DD-r²SCAN": 3.67, "r²SCAN": 1.67}, "gap_under_pressure_meV_per_GPa": {"HSE06": 37.1, "DD-r²SCAN": 35.6, "r²SCAN": 33.7}, "dipole_to_add_per_unit_charge_for_the_conduction_band_in_HSE06_eV": [6.3, 6.3, 6.3, 0.0, 0.0, 0.0]}, "states": [{"charge": 4, "net_spin_μB": 0, "structure_in_HSE06": {"point_group_within_0.1_Å": "1", "in_words": "One W has 1 N at 1.88 Å and 5 O at 1.89 to 1.99 Å, and lies 0.20 Å from a site of In, which in the perfect crystal has 6 neighbours at a mean 2.19 Å. One N has 1 O at 1.48 Å and 1 W at 1.88 Å, and lies 0.75 Å from a site of O, which in the perfect crystal has 4 neighbours at a mean 2.18 Å. The host's other largest moves are O by 0.74 Å.", "nearest_atoms_Å": ["N -0.23 -0.25 0.88", "W 0.23 0.25 -0.88", "O 0.78 0.83 0.91", "O -1.16 1.42 -1.39", "O 1.68 -0.86 -1.37", "O -0.85 -1.12 -1.69", "O 1.38 1.69 -1.62"]}, "Bader_charges_and_volumes_in_HSE06": "W +3.03 e and 9.4 Å³; N -0.77 e and 12.7 Å³; the perfect host's In +1.97 e and 12.1 Å³; the perfect host's O -1.32 e and 13.6 Å³", "elastic_dipole_eV": {"HSE06": [9.7, 7.2, 10.9, 1.1, 1.2, -2.3], "DD-r²SCAN": [9.9, 7.1, 11.0, 1.0, 1.1, -2.3], "r²SCAN": [10.0, 7.3, 11.0, 1.0, 1.1, -1.9]}, "relaxation_volume_Å3": {"HSE06": 8.7, "DD-r²SCAN": 8.0, "r²SCAN": 9.0}, "relaxation_volume_with_the_Fermi_level_at_the_conduction_band_Å3": {"HSE06": 32.4, "DD-r²SCAN": 30.8, "r²SCAN": 30.6}, "slopes_of_the_formation_energy": {"meV_per_%_of_biaxial_strain": {"(0 0 1)": {"HSE06": -63, "DD-r²SCAN": -58, "r²SCAN": -63}, "(0 1 0)": {"HSE06": -136, "DD-r²SCAN": -137, "r²SCAN": -138}, "(1 0 0)": {"HSE06": -86, "DD-r²SCAN": -82, "r²SCAN": -84}}, "meV_per_%_of_strain_under_uniaxial_stress": {"[1 1 0]": {"HSE06": 9, "DD-r²SCAN": 10, "r²SCAN": 4}, "[1 -1 0]": {"HSE06": -52, "DD-r²SCAN": -50, "r²SCAN": -47}, "[1 0 -1]": {"HSE06": -30, "DD-r²SCAN": -33, "r²SCAN": -32}, "[1 0 1]": {"HSE06": -62, "DD-r²SCAN": -62, "r²SCAN": -61}, "[0 1 -1]": {"HSE06": -14, "DD-r²SCAN": -15, "r²SCAN": -15}, "[0 1 1]": {"HSE06": -44, "DD-r²SCAN": -41, "r²SCAN": -41}}}}, {"charge": 2, "net_spin_μB": 0, "structure_in_HSE06": {"point_group_within_0.1_Å": "1", "in_words": "One W has 1 N at 1.78 Å, 3 O at 1.89 to 1.91 Å and 2 O at 2.17 to 2.31 Å, and lies 0.15 Å from a site of In, which in the perfect crystal has 6 neighbours at a mean 2.19 Å. One N has 1 W at 1.78 Å and 2 In at 2.33 Å, and lies 0.22 Å from a site of O, which in the perfect crystal has 4 neighbours at a mean 2.18 Å. The host's other largest moves are O by 0.38 Å and O by 0.37 Å.", "nearest_atoms_Å": ["N 0.66 -0.45 -0.41", "W -0.66 0.45 0.41", "O -1.32 -0.85 1.61", "O 0.59 1.52 1.36", "O -1.31 1.83 -0.73", "O -2.01 -0.64 -0.89", "O -1.99 1.67 1.84", "In 2.11 -2.04 0.47", "In 2.12 0.18 -2.10"]}, "Bader_charges_and_volumes_in_HSE06": "W +3.00 e and 9.7 Å³; N -1.40 e and 14.1 Å³", "elastic_dipole_eV": {"HSE06": [-2.3, -1.4, -1.1, 1.4, 0.1, 0.1], "DD-r²SCAN": [-2.5, -1.4, -1.3, 1.3, 0.1, 0.1], "r²SCAN": [-2.1, -1.0, -1.0, 1.4, 0.0, 0.1]}, "relaxation_volume_Å3": {"HSE06": -1.5, "DD-r²SCAN": -1.5, "r²SCAN": -1.3}, "relaxation_volume_with_the_Fermi_level_at_the_conduction_band_Å3": {"HSE06": 10.4, "DD-r²SCAN": 9.9, "r²SCAN": 9.5}, "slopes_of_the_formation_energy": {"meV_per_%_of_biaxial_strain": {"(0 0 1)": {"HSE06": 26, "DD-r²SCAN": 26, "r²SCAN": 21}, "(0 1 0)": {"HSE06": 21, "DD-r²SCAN": 23, "r²SCAN": 20}, "(1 0 0)": {"HSE06": 3, "DD-r²SCAN": 2, "r²SCAN": 0}}, "meV_per_%_of_strain_under_uniaxial_stress": {"[1 1 0]": {"HSE06": 7, "DD-r²SCAN": 8, "r²SCAN": 6}, "[1 -1 0]": {"HSE06": 10, "DD-r²SCAN": 10, "r²SCAN": 8}, "[1 0 -1]": {"HSE06": 9, "DD-r²SCAN": 9, "r²SCAN": 7}, "[1 0 1]": {"HSE06": 6, "DD-r²SCAN": 7, "r²SCAN": 6}, "[0 1 -1]": {"HSE06": 19, "DD-r²SCAN": 18, "r²SCAN": 18}, "[0 1 1]": {"HSE06": -17, "DD-r²SCAN": -17, "r²SCAN": -19}}}}], "levels": [{"transition": "(+4/+2)", "notes": ["In r²SCAN it lies outside the gap."], "above_the_valence_band_eV": {"HSE06": 0.55, "DD-r²SCAN": 0.85, "r²SCAN": -0.26}, "growth_of_its_distance_from_the_valence_band_meV_per_GPa": {"HSE06": -32, "DD-r²SCAN": -30, "r²SCAN": -32}, "growth_of_its_distance_from_the_conduction_band_meV_per_GPa": {"HSE06": 69, "DD-r²SCAN": 65, "r²SCAN": 66}}], "agreement_of_the_methods": "Each of the defect's volumes and slopes has 3 methods. Of the 21 that aren't close to zero, they agree on every sign, and their range is a median 9% of the largest size. They agree on the order of the charges' volumes.", "series_in_HSE06": {"hydrostatic_pressure": {"volume_change_%": [-1.5, 0.0, 1.5], "pressure_GPa": [2.66, 0.0, -2.47], "band_gap_eV": [2.734, 2.637, 2.543], "charge_+4": {"change_in_formation_energy_meV": [138, 0, -141], "the_same_at_the_conduction_band_meV": [524, 0, -519], "mean_distance_from_W_to_its_1_nearest_N_Å": [1.877, 1.879, 1.882], "mean_distance_from_N_to_its_1_nearest_O_Å": [1.481, 1.481, 1.481]}, "charge_+2": {"change_in_formation_energy_meV": [-25, 0, 21], "the_same_at_the_conduction_band_meV": [168, 0, -168], "mean_distance_from_W_to_its_1_nearest_N_Å": [1.781, 1.782, 1.784], "mean_distance_from_N_to_its_1_nearest_W_Å": [1.781, 1.782, 1.784]}, "(+4/+2)_above_the_valence_band_eV": [0.471, 0.553, 0.634]}, "biaxial_strain_on_(0 0 1)_unless_another_is_named": {"strain_%": [-2.0, -1.0, 0.0, 1.0, 2.0], "stress_GPa": [-5.54, -2.7, 0.0, 2.56, 4.99], "volume_change_per_unit_strain": 1.02, "band_gap_eV": [2.72, 2.685, 2.637, 2.558, 2.467], "rise_of_the_valence_top_beyond_its_mean_slope_meV": [38, 15, 0, 13, 33], "charge_+4": {"plane": ["(0 0 1)", "(0 0 1)", null, "(0 1 0)", "(0 1 0)"], "change_in_formation_energy_meV": [239, 118, 0, -96, -181], "the_same_at_the_conduction_band_meV": [569, 308, 0, -414, -863], "mean_distance_from_W_to_its_1_nearest_N_Å": [1.881, 1.88, 1.879, 1.883, 1.886], "mean_distance_from_N_to_its_1_nearest_O_Å": [1.482, 1.482, 1.481, 1.481, 1.481]}, "charge_+2": {"plane": ["(0 0 1)", "(0 0 1)", null, "(1 0 0)", "(1 0 0)"], "change_in_formation_energy_meV": [14, 3, 0, 21, 45], "the_same_at_the_conduction_band_meV": [179, 98, 0, -138, -296], "mean_distance_from_W_to_its_1_nearest_N_Å": [1.777, 1.78, 1.782, 1.782, 1.781], "mean_distance_from_N_to_its_1_nearest_W_Å": [1.777, 1.78, 1.782, 1.782, 1.781]}, "(+4/+2)_above_the_valence_band_eV": [0.44, 0.496, 0.553, 0.611, 0.666]}, "uniaxial_stress_along_[1 1 0]_unless_another_is_named": {"strain_%": [-1.0, 0.0, 1.0], "stress_GPa": [-1.81, 0.0, 1.74], "volume_change_per_unit_strain": 0.35, "band_gap_eV": [2.654, 2.637, 2.612], "rise_of_the_valence_top_beyond_its_mean_slope_meV": [5, 0, 3], "charge_+4": {"direction": ["[1 1 0]", null, "[1 0 1]"], "change_in_formation_energy_meV": [6, 0, -52], "the_same_at_the_conduction_band_meV": [72, 0, -154], "mean_distance_from_W_to_its_1_nearest_N_Å": [1.881, 1.879, 1.881], "mean_distance_from_N_to_its_1_nearest_O_Å": [1.482, 1.481, 1.48]}, "charge_+2": {"direction": ["[0 1 -1]", null, "[0 1 1]"], "change_in_formation_energy_meV": [-10, 0, -14], "the_same_at_the_conduction_band_meV": [23, 0, -65], "mean_distance_from_W_to_its_1_nearest_N_Å": [1.781, 1.782, 1.781], "mean_distance_from_N_to_its_1_nearest_W_Å": [1.781, 1.782, 1.781]}, "(+4/+2)_above_the_valence_band_eV": [0.545, 0.553, 0.572]}}, "run_times": ["HSE06 relaxation and search for lower states of the perfect supercell, in the DFT code (160 atoms): 33 s on one H200.", "HSE06 relaxation and search for lower states, in the DFT code, 2 runs (160 atoms): 36 s each on one H100.", "HSE06 relaxations and searches for lower states under strain of the perfect supercell, in the DFT code (160 atoms): 53 s on one H100.", "HSE06 relaxations and searches for lower states under strain of the perfect supercell, in the DFT code, 7 runs (160 atoms): 51 to 116 s each on one H200.", "HSE06 relaxations and searches for lower states under strain, in the DFT code, 2 runs (160 atoms): 229 to 252 s each on one H100.", "DD-r²SCAN relaxation and search for lower states of the perfect supercell, in the DFT code (160 atoms): 50 s on one H100.", "DD-r²SCAN relaxation and search for lower states, in the DFT code, 2 runs (160 atoms): 49 s each on one H100.", "r²SCAN relaxation and search for lower states of the perfect supercell, in the DFT code (160 atoms): 91 s on 16 vCPUs (AMD EPYC).", "r²SCAN relaxation and search for lower states, in the DFT code, 2 runs (160 atoms): 238 to 327 s each on 16 vCPUs (AMD EPYC 9755, Intel Xeon Platinum 8488C)."]}